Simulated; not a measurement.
{"series": "Ordered monolayers: R–SH → RS* + ½ H₂; bare Ru(0001); 5.29 molecules per nm²", "what_changes": "the tail", "about": "These values are gathered from the members' own records, and the series may have further members that aren't given here. A pair of members is compared in the methods that have both. The methods disagree on it if two put it in opposite orders, each by more than any stated margin, and it's otherwise too close to tell if one is within that margin. Signs are counted likewise. A percentage is null where the mean size is within the margin. Agreement between methods doesn't show that they're right.", "quantities": [{"quantity": "the energy of the equation, per molecule, in eV", "methods_and_checks": ["Plane-wave PAW DFT in VASP 6.6.1, at 0 K with no vibrations. rev-vdW-DF2 relaxed the structures, and r²SCAN+rVV10, optB88-vdW and BEEF-vdW are single points on those. These calculations missed our marks against measured monolayers, as their changes of work function are off by 69 to 87%, mostly too negative, and their energies are unchecked. A second, harder search of 55 random layers found a packing over 0.1 eV lower for 3 of them, by up to 0.3 eV (16%). It moved their changes of work function, which depend strongly on the packing, by about 0.14 eV (12%) on average, and by up to 1.6 eV."], "members": [{"member": "R = ethyl", "rev-vdW-DF2": -2.25, "r²SCAN+rVV10": -2.41, "optB88-vdW": -2.18, "BEEF-vdW": -1.81}, {"member": "R = butyl", "rev-vdW-DF2": -2.41, "r²SCAN+rVV10": -2.57, "optB88-vdW": -2.41, "BEEF-vdW": -1.98}, {"member": "R = octyl", "rev-vdW-DF2": -2.68, "r²SCAN+rVV10": -2.87, "optB88-vdW": -2.83, "BEEF-vdW": -2.01}, {"member": "R = 11-aminoundecyl", "rev-vdW-DF2": -3.08, "r²SCAN+rVV10": -3.23, "optB88-vdW": -3.33, "BEEF-vdW": -2.63}, {"member": "R = 11-hydroxyundecyl", "rev-vdW-DF2": -3.04, "r²SCAN+rVV10": -3.19, "optB88-vdW": -3.29, "BEEF-vdW": -2.6}, {"member": "R = undec-10-enyl", "rev-vdW-DF2": -2.93, "r²SCAN+rVV10": -3.09, "optB88-vdW": -3.15, "BEEF-vdW": -2.47}, {"member": "R = undecyl", "rev-vdW-DF2": -2.98, "r²SCAN+rVV10": -3.12, "optB88-vdW": -3.21, "BEEF-vdW": -2.53}, {"member": "R = dodecyl", "rev-vdW-DF2": -3.06, "r²SCAN+rVV10": -3.21, "optB88-vdW": -3.32, "BEEF-vdW": -2.62}, {"member": "R = octadecyl", "rev-vdW-DF2": -3.55, "r²SCAN+rVV10": -3.7, "optB88-vdW": -4.01, "BEEF-vdW": -3.09}], "agreement": {"margin": 0.1, "all methods": {"on_each_member's_sign": {"agree": 9, "disagree": 0}, "on_each_pair's_order": {"agree": 27, "disagree": 0, "too_close_to_tell": 9}}, "r²SCAN+rVV10 against rev-vdW-DF2": {"on_each_member's_sign": {"agree": 9, "disagree": 0}, "on_each_pair's_order": {"agree": 28, "disagree": 0, "too_close_to_tell": 8}, "mean_difference": -0.157, "mean_absolute_difference_as_percent_of_the_mean_size": 5.4, "mean_absolute_difference_in_changes_between_members_as_percent_of_their_mean_size": 3.2}, "optB88-vdW against rev-vdW-DF2": {"on_each_member's_sign": {"agree": 9, "disagree": 0}, "on_each_pair's_order": {"agree": 29, "disagree": 0, "too_close_to_tell": 7}, "mean_difference": -0.194, "mean_absolute_difference_as_percent_of_the_mean_size": 7.3, "mean_absolute_difference_in_changes_between_members_as_percent_of_their_mean_size": 38.7}, "BEEF-vdW against rev-vdW-DF2": {"on_each_member's_sign": {"agree": 9, "disagree": 0}, "on_each_pair's_order": {"agree": 28, "disagree": 0, "too_close_to_tell": 8}, "mean_difference": 0.471, "mean_absolute_difference_as_percent_of_the_mean_size": 16.3, "mean_absolute_difference_in_changes_between_members_as_percent_of_their_mean_size": 13.2}}}, {"quantity": "the change of work function, in eV", "methods_and_checks": ["Plane-wave PAW DFT in VASP 6.6.1, at 0 K with no vibrations. rev-vdW-DF2 relaxed the structures, and r²SCAN+rVV10, optB88-vdW and BEEF-vdW are single points on those. These calculations missed our marks against measured monolayers, as their changes of work function are off by 69 to 87%, mostly too negative, and their energies are unchecked. A second, harder search of 55 random layers found a packing over 0.1 eV lower for 3 of them, by up to 0.3 eV (16%). It moved their changes of work function, which depend strongly on the packing, by about 0.14 eV (12%) on average, and by up to 1.6 eV."], "members": [{"member": "R = ethyl", "rev-vdW-DF2": -2.47, "r²SCAN+rVV10": -2.47, "optB88-vdW": -2.41, "BEEF-vdW": -2.24}, {"member": "R = butyl", "rev-vdW-DF2": -2.47, "r²SCAN+rVV10": -2.47, "optB88-vdW": -2.41, "BEEF-vdW": -2.26}, {"member": "R = octyl", "rev-vdW-DF2": -2.46, "r²SCAN+rVV10": -2.44, "optB88-vdW": -2.42, "BEEF-vdW": -2.26}, {"member": "R = 11-aminoundecyl", "rev-vdW-DF2": -2.69, "r²SCAN+rVV10": -2.68, "optB88-vdW": -2.62, "BEEF-vdW": -2.45}, {"member": "R = 11-hydroxyundecyl", "rev-vdW-DF2": -1.63, "r²SCAN+rVV10": -1.63, "optB88-vdW": -1.56, "BEEF-vdW": -1.41}, {"member": "R = undec-10-enyl", "rev-vdW-DF2": -2.07, "r²SCAN+rVV10": -2.03, "optB88-vdW": -2.01, "BEEF-vdW": -1.86}, {"member": "R = undecyl", "rev-vdW-DF2": -2.48, "r²SCAN+rVV10": -2.47, "optB88-vdW": -2.42, "BEEF-vdW": -2.27}, {"member": "R = dodecyl", "rev-vdW-DF2": -2.48, "r²SCAN+rVV10": -2.46, "optB88-vdW": -2.41, "BEEF-vdW": -2.26}, {"member": "R = octadecyl", "rev-vdW-DF2": -2.49, "r²SCAN+rVV10": -2.46, "optB88-vdW": -2.4, "BEEF-vdW": -2.26}], "agreement": {"margin": 0.3, "all methods": {"on_each_member's_sign": {"agree": 9, "disagree": 0}, "on_each_pair's_order": {"agree": 15, "disagree": 0, "too_close_to_tell": 21}}, "r²SCAN+rVV10 against rev-vdW-DF2": {"on_each_member's_sign": {"agree": 9, "disagree": 0}, "on_each_pair's_order": {"agree": 15, "disagree": 0, "too_close_to_tell": 21}, "mean_difference": 0.0144, "mean_absolute_difference_as_percent_of_the_mean_size": 0.6, "mean_absolute_difference_in_changes_between_members_as_percent_of_their_mean_size": 5.4}, "optB88-vdW against rev-vdW-DF2": {"on_each_member's_sign": {"agree": 9, "disagree": 0}, "on_each_pair's_order": {"agree": 15, "disagree": 0, "too_close_to_tell": 21}, "mean_difference": 0.0644, "mean_absolute_difference_as_percent_of_the_mean_size": 2.7, "mean_absolute_difference_in_changes_between_members_as_percent_of_their_mean_size": 4.7}, "BEEF-vdW against rev-vdW-DF2": {"on_each_member's_sign": {"agree": 9, "disagree": 0}, "on_each_pair's_order": {"agree": 15, "disagree": 0, "too_close_to_tell": 21}, "mean_difference": 0.219, "mean_absolute_difference_as_percent_of_the_mean_size": 9.3, "mean_absolute_difference_in_changes_between_members_as_percent_of_their_mean_size": 4.9}}}]}